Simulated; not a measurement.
{"formula": "KDyW2O8", "space_group": "C2/c", "property": "refractive index and optical absorption", "method": {"name": "r²SCAN by independent particles, moved to HSE06's gap, without excitons, local fields, phonons or spin–orbit coupling", "program": "our DFT code", "known_error": "We have no test with 4f electrons held in the core, and in our tests on 54 other crystals with direct gaps over 1.2 eV, it missed the refractive index measured below the gap by 3% on average."}, "notes": ["If p, d or f levels of W form a band edge, spin–orbit coupling mixes them, which can brighten a weak or forbidden transition, though not one that parity forbids, and can shrink the spread between polarisations. The 4f electrons of Dy are held in the core, so every transition from or to them is missing, and the real crystal can absorb light below these onsets.", "The onsets share the error of HSE06's gap. In our tests on 35 oxides of early transition metals to which it gave over 4 eV, HSE06's gap was always wider than the measured one, mostly an edge of absorption, by 1.0 eV on average.", "Coordinates of k are in the reciprocal axes of the conventional cell.", "The remaining notes are on the crystal's structure and ground state.", "Dy is calculated as trivalent, with its 4f electrons held in the core, so their moment and levels are left out. Its PAW file is pslibrary's, regenerated with an added f projector that was set by agreement with VASP.", "The gap in r²SCAN is usually too narrow, but the 4f levels that are left out, above all Pr's and Tb's, can really lie inside a wide gap, and make the real one narrower still.", "The ground state's values with spin–orbit coupling are our DFT code's without it, plus the changes that VASP finds in r²SCAN, since our DFT code can't add it with our PAW files that hold 4f electrons in the core."], "caution": "Some of these results are doubtful; see the notes after them.", "values": {"refractive_index_at_long_wavelengths": 2.05, "electronic_permittivity": 4.22, "refractive_index_at_589_nm": 2.1, "refractive_index_at_589_nm_by_polarisation": {"at 64° from c": 2.07, "at 23° from a": 2.12, "along b": 2.12}, "birefringence_at_long_wavelengths": 0.048, "birefringence_at_589_nm": 0.051, "abbe_number": 31, "onset_of_direct_absorption_at_1_per_μm_eV": 5.31, "onset_above_band_gap_eV": 0.14, "onset_of_direct_absorption_at_10_per_μm_eV": 5.44, "direct_absorption_at_589_nm_per_μm": 0, "efficiency_of_an_ideal_solar_cell_0.5_μm_thick_by_direct_absorption_percent": 0.0}, "structure": {"cell": {"a": 10.641, "b": 10.353, "c": 7.549, "beta": 130.8}, "sites": [["K", "4e", 0, 0.2006, 0.25], ["Dy", "4e", 0, 0.7721, 0.25], ["W", "8f", 0.1967, 0.5006, 0.7364], ["O", "8f", 0.0239, 0.3918, 0.9711], ["O", "8f", 0.1255, 0.0808, 0.6879], ["O", "8f", 0.1914, 0.4241, 0.4437], ["O", "8f", 0.2259, 0.1578, 0.1256]], "relaxed_in": "r²SCAN", "starting_structure": "a guess, made by putting other elements into another crystal's structure, and relaxing or resizing it with learned potentials"}, "ground_state": {"method": "r²SCAN", "program": "our DFT code", "energy_above_hull_meV_per_atom": 0, "magnetic_order_without_4f_moments": "none"}, "notes_on_the_results": {"notes": ["Every transition is moved up by 1.06 eV, which makes the least direct gap 5.19 eV, as in HSE06. That is also its band gap, to within 0.02 eV.", "The transition across r²SCAN's least direct gap, at a point near k = (0, 0.56, 0), is weak: its Kane energy 2|p|²/m is 0.01 eV, as a mean over polarisations. The first transition at that point whose mean Kane energy is 1 eV or more lies 1.03 eV higher.", "Some polarisation reaches 1 per μm at 5.30 eV, and at 5.40 eV all of them do, a spread of 0.10 eV. The first polarisation lies along b and the last at 11° from c, 90° apart.", "Up to 12 eV, the mean ε₂, smoothed by 0.1 eV, has peaks of 7.8 at 6.4 eV and 5.2 at 10.7 eV.", "Spin–orbit coupling, which is left out, narrows the least direct gap by an estimated 0.05 eV, and may move the onsets by as much."]}, "run_times": {"this_property": ["Our DFT code, HSE06 single point with band energies (24 atoms, 16 k-points, bands at 3 k-points): 90 s on 16 vCPUs (Intel Xeon).", "Our DFT code, r²SCAN single point with independent-particle optics (24 atoms, 60 k-points, 195 bands, k·p interpolation between the k-points): 5.6 min on 4 vCPUs (Intel Xeon).", "Our DFT code, r²SCAN single point with independent-particle optics (24 atoms, 60 k-points, 1 k-point for the optics, 71 empty bands): 1.7 min on 4 vCPUs (Intel Xeon).", "Together these used 53 vCPU-minutes."]}}